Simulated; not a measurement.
{"formula": "Bi(NO3)3", "space_group": "P2_1/c", "property": "effective masses", "method": {"name": "r²SCAN+rVV10 without spin–orbit coupling or phonons, as the bare bands' conductivity masses, averaged over each edge's carriers at 300 K", "program": "The DFT code and BoltzTraP2 26.3.1"}, "notes": ["The layers lie in the bc plane.", "A carrier's mass is the harmonic mean over directions.", "The distance to the next band is the least at one k-point, among the states within 0.1 eV of the edge.", "Spin–orbit coupling on its heavy atoms can change the masses markedly.", "Coordinates of k are in the reciprocal axes of the conventional cell.", "The remaining notes are on the crystal's structure and ground state.", "Without spin–orbit coupling, a wide gap in r²SCAN+rVV10 of an oxide of Bi is typically within about 10% of the measured edge of absorption.", "With spin–orbit coupling a gap in r²SCAN+rVV10 is usually too narrow, so it needn't be nearer the real one than the gap without."], "caution": "Some of these results are doubtful; see the notes after them.", "values": {"electron_mass_mₑ": 6.5, "electron_masses_by_direction_mₑ": {"along b": 3.2, "at 23° from [101]": 8.3, "at 17° from [10−1]": 36}, "electron_mass_within_layers_mₑ": 4.8, "electron_density_of_states_mass_mₑ": 11, "effective_density_of_conduction_states_at_300_K_per_cm3": 8.7e+20, "conduction_bottom_at": "near k = (0, 0.4, 0)", "distance_to_the_next_conduction_band_eV": 0.0, "hole_mass_mₑ": 8.6, "hole_masses_by_direction_mₑ": {"along b": 4.9, "at 3° from the normal to the ab plane": 8.6, "at 3° from a": 31}, "hole_mass_within_layers_mₑ": 6.3, "hole_density_of_states_mass_mₑ": 9.6, "effective_density_of_valence_states_at_300_K_per_cm3": 7.5e+20, "valence_top_at": "near k = (0, 0.4, 0)", "distance_to_the_next_valence_band_eV": 0.0}, "structure": {"cell": {"a": 10.906, "b": 6.281, "c": 9.77, "beta": 93.16}, "sites": [["Bi", "4e", 0.2335, 0.1536, 0.2166], ["N", "4e", -0.0018, 0.1324, 0.6581], ["N", "4e", 0.2924, 0.7149, 0.2021], ["N", "4e", 0.3843, 0.2092, 0.9744], ["O", "4e", 0.0399, 0.262, 0.5753], ["O", "4e", 0.0598, 0.0879, 0.7667], ["O", "4e", 0.1046, 0.5497, 0.8688], ["O", "4e", 0.2153, 0.6998, 0.6166], ["O", "4e", 0.2652, 0.217, 0.9596], ["O", "4e", 0.3224, 0.527, 0.1907], ["O", "4e", 0.3385, 0.6715, 0.7975], ["O", "4e", 0.4288, 0.1398, 0.0853], ["O", "4e", 0.4448, 0.2289, 0.3805]], "relaxed_in": "r²SCAN+rVV10", "starting_structure": "a guess, made by putting other elements into another crystal's structure, and relaxing or resizing it with learned potentials"}, "ground_state": {"method": "r²SCAN+rVV10", "program": "dft", "energy_above_hull_meV_per_atom": 0, "magnetic_order": "none"}, "notes_on_the_results": {"notes": ["The remaining notes are on the crystal's structure and ground state.", "The ground state's band edges weren't searched for again with spin–orbit coupling, so its gap with that may be too wide."], "on_the_method": {"known_error": "We have no test on bands as narrow as its electrons' and holes', whose masses depend strongly on the functional, and whose real carriers often hop as small polarons."}}, "run_times": {"this_property": ["r²SCAN+rVV10 single point with band energies, 7 runs (52 atoms, 18 k-points): from 11 s (bands at 2 k-points) to 1.7 min (bands at 320 k-points) on 16 vCPUs (AMD EPYC), summing to 7.3 min.", "BoltzTraP2, band interpolation and Boltzmann transport (52 atoms, 20 bands, 572 irreducible k-points): 17 s on 4 vCPUs (Intel Xeon).", "Together these used 2.0 vCPU-hours."]}}